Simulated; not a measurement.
{"material": "P6₃/mmc Lu(10-11) on I-42d CuAlSe₂(101)", "family": "metals on semiconductors and insulators", "design": {"substrate": "CuAlSe2", "film": "Lu", "fit": 1}, "method": "One abrupt interface between two stoichiometric slabs in vacuum, at 0 K, with the film strained to the substrate. Indices are on the axes of each space group's standard setting. Each crystal was relaxed beforehand in r²SCAN+rVV10 in VASP. The learned potential PET-MAD ranked its faces and endings, and with D3 chose the arrangement, and but for magnetic metals and some other magnets set the film's thinning and inner displacements and each slab's far face, which DFT holds as they are. r²SCAN+rVV10 in our DFT code (PAW, 480 eV, dipole correction) relaxed up to 6 Å on each side of the interface, and the same atoms of each slab alone, for up to three pairs of endings. The values are those of the pair with the highest work of separation less the cost of its two cuts, which is the potential's less what the bare slabs gain in DFT. Band edges are those of the unstrained bulk crystals in HSE06, plus any spin–orbit shift from r²SCAN in VASP, lined up by the atoms' potentials in each slab's middle, and followed to the interface along any field there.", "check_against_measurements": {"summary": "The barriers were compared with published measurements on 249 pairs, whatever face was measured and with a pair's two barriers related by its measured gap, and were 0.45 eV off for electrons and 0.53 for holes (root mean square), with the largest misses on wide gaps. Their differences between two substrates under one metal beat predicting none, though for electrons only narrowly without the gaps of over 5 eV, but those between two metals on one substrate didn't: they were 0.44 eV off against 0.38, though 70% of those measured at 0.2 eV or more had the right sign. The works were compared with those of 62 pairs, mostly from liquid drops on ceramics or glass and then raised by 28% (the median by which the solid metals' calculated surface energies exceed their liquids' measured surface tensions), and were 0.76 J/m² too high on average, most of all on nitrides, SiC and diamond, and their differences were worse than predicting none (1.04 against 0.54 J/m²). The dipole is unchecked. Where two metals' barriers were calculated to differ by 0.65 eV or more, the measured difference was typically a third of that, so a ranking of metals is the calculation's, and may not hold in real contacts. The 25 electron barriers that were calculated at 0.6 eV or less, with 1.5 eV or more for holes, were 0.5 eV too low on average. About a fifth of the library was added after this comparison: most of its magnets, ordered alloys and semimetals, every crystal of over 24 atoms, and those with Pr, Nd or a noble gas. Eleven electron barriers with those metals, seven of them Cr's, were then 0.77 eV off, or 0.43 without Cr on BN, which was 2.2 eV too low. Three more were stopped unfinished.", "properties": {"electron barrier": {"bar": "missed, with an error in a change of substrate of 0.63 eV, against a bar of 0.40 and 1.31 for predicting no change", "least_change_taken_as_resolved": "0.65 eV"}, "hole barrier": {"bar": "missed, with an error in a change of substrate of 0.80 eV, against a bar of 0.40 and 1.71 for predicting no change", "least_change_taken_as_resolved": "0.8 eV"}}, "failed": {"a barrier's change between two metals on one substrate": "an error of 0.44 eV, against a bar of 0.40 and 0.38 for predicting no change", "work of separation": "an error in a change of 1.04 J/m², against a bar of 0.45 and 0.54 for predicting no change"}}, "known_limit": "Against measurements of liquid metals on crystals with a gap, this method's works of separation did worse than predicting no change. They are those of ideal, clean faces, and can be many times the measured ones, above all on diamond, SiC and nitrides. Where our DFT code holds a lanthanide's 4f shell in the core, it uses pslibrary's PAW files with an added f projector. That projector was set by agreement with VASP, so a repeat in VASP isn't wholly independent. Our DFT code often warns that a k-mesh, which is shifted off Γ, lacks the crystal's symmetry. For 107 bulk crystals with that warning, the HSE06 gaps were within 0.1 eV of VASP's. Its effect on the slabs is untested.", "warnings": ["The 4f electrons of Lu are held in the core, as for a trivalent atom, by pslibrary's PAW files with an added f projector that was set by agreement with VASP.", "Nothing tests how far the two crystals would react in time, or whether this interface could be grown. Other faces, endings or oxygen contents can give very different values."], "caution": "Some of these results are doubtful; see the notes after them.", "substrate": {"formula": "CuAlSe2", "space_group": "I-42d", "lattice_lengths_A": [5.575, 5.575, 11.013], "face": "(101)", "cells_in_the_ending": 1, "outer_planes_before_relaxing": "Cu, Se at 0.6 Å, Cu at 1.2 Å, Se at 1.9 Å", "on_the_relaxed_bare_face": "each element's outermost atom lies at a depth of 0.0 Å for Se, 0.7 Å for Cu and 2.1 Å for Al", "hse06_gap_eV": 2.31, "r2scan_rvv10_gap_without_spin_orbit_coupling_eV": 1.52, "spin_orbit_coupling_included": true, "bare_ionisation_energy_eV": 5.85, "bare_electron_affinity_eV": 3.54}, "film": {"formula": "Lu", "space_group": "P6_3/mmc", "lattice_lengths_A": [3.5, 3.5, 5.46], "face": "(10-11)", "cells_in_the_ending": 1, "outer_planes_before_relaxing": "Lu, Lu at 0.4 Å, Lu at 2.7 Å", "note": "The lattice lengths are the unstrained crystal's, and the bare levels the strained film's.", "bare_work_function_eV": 3.54}, "fit": "5 cells of Lu(10-11) on 3 of CuAlSe₂(101), with [4-51-3] along [1-3-1], in 103.2 Å² and 170 atoms; the film is strained by −1.2% and −4.4% in the plane and +2.2% along its normal", "values": {"electron_barrier_eV": 0.57, "hole_barrier_eV": 1.74, "work_of_separation_J_per_m2": 2.33, "shortest_distance_across_A": 2.6, "interface_dipole_eV": -0.57}, "standard_errors": {}, "definitions": {"electron_barrier_eV": "The substrate's conduction edge less the Fermi level.", "hole_barrier_eV": "The Fermi level less the substrate's valence edge.", "work_of_separation_J_per_m2": "The energy to part the interface into two relaxed slabs, with the film still strained.", "shortest_distance_across_A": "The shortest distance between an atom of the substrate and one of the film.", "interface_dipole_eV": "How far joining raises the film's levels against the substrate's, from where a common vacuum level puts them."}, "search": ["the learned potential PET-MAD, with D3's dispersion, relaxed 32 placings of 2 pairs of endings, and has a work of separation of 2.34 J/m² for this one", "CuAlSe₂ ends, before relaxing and in one cell of its face, in Cu, Se at 0.6 Å, Cu at 1.2 Å, Se at 1.9 Å", "Lu ends, before relaxing and in one cell of its face, in Lu, Lu at 0.4 Å, Lu at 2.7 Å"], "other_endings": ["in the same DFT with CuAlSe₂ ending in Se, Al at 0.6 Å, Se at 1.2 Å, Al at 1.9 Å, which ranks 0.26 J/m² behind: electron barrier 0.73 eV, hole barrier 1.58 eV, dipole −0.94 eV and work of separation 2.06 J/m², with a bare ionisation energy of 6.06 eV for CuAlSe₂ and Lu–Se nearest across (its joined cell's furthest atom, of Se, moved 1.12 Å; less sure, for the start of a reaction or of mixing)"], "bonding": "shortest distance across 2.60 Å (Lu–Cu, the film's atom first); contacts within 1.17 times their covalent radii and 0.7 Å of both atoms' shortest: Lu–Cu 20.3 per nm² at 2.60–3.21 Å, Lu–Se 15.5 per nm² at 2.79–3.42 Å", "structure": {"cell_A": [[8.363, 6.172, 0.0], [-8.363, 6.172, 0.0], [0.0, 0.0, 50.4]], "symbols": "Se Al Se Al Se Cu Se Cu Se Al Se Al Se Cu Se Cu Se Al Se Al Se Cu Se Cu Se Al Se Al Se Cu Se Cu Se Al Se Al Se Cu Se Cu Se Al Se Al Se Cu Se Cu Se Al Se Al Se Cu Se Cu Se Al Se Al Se Cu Se Cu Se Al Se Al Se Cu Se Cu Se Al Se Al Se Cu Se Cu Se Al Se Al Se Cu Se Cu Se Al Se Al Se Cu Se Cu Se Al Se Al Se Cu Se Cu Se Al Se Al Se Cu Se Cu Se Al Se Al Se Cu Se Cu Lu Lu Lu Lu Lu Lu Lu Lu Lu Lu Lu Lu Lu Lu Lu Lu Lu Lu Lu Lu Lu Lu Lu Lu Lu Lu Lu Lu Lu Lu Lu Lu Lu Lu Lu Lu Lu Lu Lu Lu Lu Lu Lu Lu Lu Lu Lu Lu Lu Lu", "substrate_atoms": 120, "positions_from_the_learned_potential_A": [[-6.95, 5.33, 7.12], [-0.45, 7.01, 8.36], [-1.44, 9.1, 8.08], [0.01, 10.82, 8.86], [1.49, 6.59, 9.62], [2.96, 8.47, 10.06], [1.38, 10.24, 10.77], [-5.62, 5.96, 11.35], [-1.38, 7.85, 12.04], [-0.0, 9.7, 12.64], [-4.17, 5.39, 13.26], [2.79, 7.25, 13.88], [1.39, 9.1, 14.49], [-5.58, 4.79, 15.13], [-1.41, 6.65, 15.75], [-0.0, 8.5, 16.37], [-4.18, 4.2, 17.0], [-0.0, 12.22, 17.61], [1.41, 7.91, 18.24], [2.79, 9.76, 18.86], [-6.97, 5.44, 19.47], [-0.0, 7.31, 20.1], [-1.41, 9.16, 20.72], [-0.0, 11.02, 21.34], [1.39, 6.71, 21.98], [2.79, 8.57, 22.59], [1.41, 10.42, 23.21], [-5.58, 6.11, 23.83], [-1.39, 7.96, 24.44], [-0.0, 9.83, 25.08], [-4.19, 5.51, 25.7], [2.81, 7.34, 26.31], [1.44, 9.24, 26.87], [-5.64, 4.97, 27.49], [-1.37, 6.83, 28.24], [0.08, 8.72, 28.73], [-4.13, 4.48, 29.27], [-2.46, 5.93, 30.37], [1.66, 8.34, 30.52], [-7.75, 6.01, 30.55], [4.2, 5.33, 7.12], [-6.02, 7.01, 8.36], [1.35, 2.93, 8.08], [2.8, 4.65, 8.86], [-4.08, 6.59, 9.62], [-2.61, 8.47, 10.06], [4.17, 4.07, 10.77], [5.53, 5.96, 11.35], [1.4, 1.68, 12.04], [2.79, 3.53, 12.64], [6.98, 5.39, 13.26], [-2.79, 7.25, 13.88], [-4.18, 9.1, 14.49], [5.58, 4.79, 15.13], [-6.98, 6.65, 15.75], [2.79, 2.33, 16.37], [-1.39, 10.37, 17.0], [2.79, 6.05, 17.61], [-4.17, 7.91, 18.24], [-2.79, 9.76, 18.86], [4.18, 5.44, 19.47], [-5.58, 7.31, 20.1], [1.38, 2.99, 20.72], [2.79, 4.85, 21.34], [-4.18, 6.71, 21.98], [-2.79, 8.57, 22.59], [4.19, 4.25, 23.21], [5.58, 6.11, 23.83], [1.39, 1.79, 24.44], [2.79, 3.65, 25.08], [6.96, 5.51, 25.7], [-2.8, 7.38, 26.31], [-4.16, 9.26, 26.95], [5.62, 4.94, 27.57], [-7.0, 6.77, 28.25], [2.85, 2.42, 28.79], [-1.27, 10.59, 29.44], [0.74, 2.24, 31.18], [-4.23, 8.2, 30.79], [4.06, 5.52, 30.39], [-1.38, 5.33, 7.12], [5.13, 7.01, 8.36], [4.14, 9.1, 8.08], [-2.78, 4.65, 8.86], [7.07, 6.59, 9.62], [0.18, 2.3, 10.06], [-1.41, 4.07, 10.77], [-0.04, 5.96, 11.35], [4.19, 7.85, 12.04], [-2.79, 3.53, 12.64], [1.41, 5.39, 13.26], [-0.0, 1.07, 13.88], [-1.39, 2.93, 14.49], [-0.0, 4.79, 15.13], [4.17, 6.65, 15.75], [-2.79, 2.33, 16.37], [1.39, 4.2, 17.0], [-2.79, 6.05, 17.61], [-1.38, 1.73, 18.24], [-0.0, 3.59, 18.86], [-1.39, 5.44, 19.47], [5.58, 7.31, 20.1], [4.17, 9.16, 20.72], [-2.79, 4.85, 21.34], [6.97, 6.71, 21.98], [-0.0, 2.39, 22.59], [-1.38, 4.25, 23.21], [-0.0, 6.11, 23.83], [4.18, 7.96, 24.44], [-2.79, 3.65, 25.08], [1.38, 5.51, 25.7], [0.02, 1.17, 26.32], [-1.4, 3.02, 26.92], [-0.08, 4.93, 27.5], [4.17, 6.72, 28.23], [-2.87, 2.51, 28.73], [1.17, 4.09, 29.43], [1.69, 5.94, 30.93], [-2.26, 2.23, 31.05], [-0.57, 7.23, 31.05], [-4.19, 7.5, 43.28], [4.16, 4.62, 42.89], [-2.52, 8.94, 40.74], [5.83, 6.06, 40.33], [4.16, 4.17, 38.06], [-2.53, 7.46, 37.66], [5.8, 5.55, 35.31], [-4.23, 8.84, 35.12], [-2.56, 6.97, 32.97], [-2.46, 10.15, 32.06], [-0.85, 7.5, 43.28], [-0.85, 10.79, 42.89], [0.82, 8.94, 40.74], [-7.55, 6.06, 40.33], [-0.86, 10.34, 38.06], [0.81, 7.46, 37.66], [-7.55, 5.59, 35.49], [-0.89, 8.94, 35.07], [0.86, 7.0, 33.26], [0.85, 10.15, 32.5], [2.5, 7.5, 43.28], [-5.87, 4.62, 42.89], [4.17, 8.94, 40.74], [-4.2, 6.06, 40.33], [2.49, 10.34, 38.06], [4.16, 7.46, 37.66], [-4.24, 5.54, 35.37], [2.58, 8.91, 35.07], [4.11, 6.92, 32.73], [-4.16, 4.13, 32.13], [0.82, 1.33, 43.28], [0.82, 4.62, 42.89], [2.49, 2.77, 40.74], [2.49, 6.06, 40.33], [0.82, 4.17, 38.06], [-5.88, 7.46, 37.66], [2.53, 5.53, 35.51], [0.81, 2.73, 34.94], [-5.93, 6.87, 32.77], [2.67, 3.98, 32.44], [5.84, 7.5, 43.28], [-2.53, 4.62, 42.89], [-0.85, 2.77, 40.74], [-0.86, 6.06, 40.33], [-2.53, 4.17, 38.06], [-0.86, 1.29, 37.66], [-0.9, 5.53, 35.5], [-2.5, 2.71, 35.0], [-0.81, 0.7, 32.88], [-0.69, 4.4, 32.19]], "relaxed_positions_A": [[-6.95, 5.33, 7.12], [-0.45, 7.01, 8.36], [-1.44, 9.1, 8.08], [0.01, 10.82, 8.86], [1.49, 6.59, 9.62], [2.96, 8.47, 10.06], [1.38, 10.24, 10.77], [-5.62, 5.96, 11.35], [-1.38, 7.85, 12.04], [0.0, 9.7, 12.64], [-4.17, 5.39, 13.26], [2.79, 7.25, 13.88], [1.39, 9.1, 14.49], [-5.58, 4.79, 15.13], [-1.41, 6.65, 15.75], [0.0, 8.5, 16.37], [-4.18, 4.2, 17.0], [0.0, 12.22, 17.61], [1.41, 7.91, 18.24], [2.79, 9.76, 18.86], [-6.97, 5.44, 19.47], [0.0, 7.31, 20.1], [-1.41, 9.16, 20.72], [0.0, 11.02, 21.34], [1.39, 6.71, 21.98], [2.79, 8.57, 22.59], [1.41, 10.42, 23.21], [-5.58, 6.11, 23.83], [-1.39, 7.96, 24.44], [0.0, 9.83, 25.08], [-4.19, 5.51, 25.7], [2.82, 7.34, 26.33], [1.42, 9.22, 26.89], [-5.64, 4.96, 27.5], [-1.32, 6.83, 28.23], [0.19, 8.65, 28.87], [-4.05, 4.56, 29.2], [-2.24, 5.98, 30.42], [1.89, 8.4, 30.62], [-7.75, 6.01, 30.6], [4.2, 5.33, 7.12], [-6.02, 7.01, 8.36], [1.35, 2.93, 8.08], [2.8, 4.65, 8.86], [-4.08, 6.59, 9.62], [-2.61, 8.47, 10.06], [4.17, 4.07, 10.77], [5.53, 5.96, 11.35], [1.4, 1.68, 12.04], [2.79, 3.53, 12.64], [6.98, 5.39, 13.26], [-2.79, 7.25, 13.88], [-4.18, 9.1, 14.49], [5.58, 4.79, 15.13], [-6.98, 6.65, 15.75], [2.79, 2.33, 16.37], [-1.39, 10.37, 17.0], [2.79, 6.05, 17.61], [-4.17, 7.91, 18.24], [-2.79, 9.76, 18.86], [4.18, 5.44, 19.47], [-5.58, 7.31, 20.1], [1.38, 2.99, 20.72], [2.79, 4.85, 21.34], [-4.18, 6.71, 21.98], [-2.79, 8.57, 22.59], [4.19, 4.25, 23.21], [5.58, 6.11, 23.83], [1.39, 1.79, 24.44], [2.79, 3.65, 25.08], [6.96, 5.51, 25.7], [-2.76, 7.36, 26.35], [-4.15, 9.25, 26.95], [5.63, 4.92, 27.6], [-7.0, 6.77, 28.25], [2.85, 2.42, 28.8], [-1.21, 10.56, 29.43], [0.69, 2.24, 31.21], [-4.26, 8.17, 30.8], [3.94, 5.43, 30.4], [-1.38, 5.33, 7.12], [5.13, 7.01, 8.36], [4.14, 9.1, 8.08], [-2.78, 4.65, 8.86], [7.07, 6.59, 9.62], [0.18, 2.3, 10.06], [-1.41, 4.07, 10.77], [-0.04, 5.96, 11.35], [4.19, 7.85, 12.04], [-2.79, 3.53, 12.64], [1.41, 5.39, 13.26], [0.0, 1.07, 13.88], [-1.39, 2.93, 14.49], [0.0, 4.79, 15.13], [4.17, 6.65, 15.75], [-2.79, 2.33, 16.37], [1.39, 4.2, 17.0], [-2.79, 6.05, 17.61], [-1.38, 1.73, 18.24], [0.0, 3.59, 18.86], [-1.39, 5.44, 19.47], [5.58, 7.31, 20.1], [4.17, 9.16, 20.72], [-2.79, 4.85, 21.34], [6.97, 6.71, 21.98], [0.0, 2.39, 22.59], [-1.38, 4.25, 23.21], [0.0, 6.11, 23.83], [4.18, 7.96, 24.44], [-2.79, 3.65, 25.08], [1.38, 5.51, 25.7], [0.03, 1.17, 26.33], [-1.4, 3.02, 26.92], [-0.06, 4.91, 27.52], [4.17, 6.72, 28.24], [-2.89, 2.52, 28.73], [1.2, 4.11, 29.42], [1.53, 5.98, 31.02], [-2.26, 2.24, 31.03], [-0.63, 7.67, 31.3], [-4.28, 7.31, 43.4], [4.08, 4.43, 43.01], [-2.61, 8.74, 40.85], [5.75, 5.86, 40.44], [4.08, 3.98, 38.17], [-2.62, 7.27, 37.78], [5.69, 5.46, 35.25], [-4.3, 8.74, 35.22], [-2.6, 7.0, 32.98], [-2.48, 10.2, 31.99], [-0.93, 7.31, 43.4], [-0.94, 10.6, 43.01], [0.74, 8.74, 40.85], [-7.63, 5.86, 40.44], [-0.94, 10.15, 38.17], [0.73, 7.27, 37.78], [-7.64, 5.49, 35.53], [-0.95, 8.84, 35.16], [0.78, 6.95, 33.36], [0.84, 10.13, 32.55], [2.41, 7.31, 43.4], [-5.96, 4.43, 43.01], [4.08, 8.74, 40.85], [-4.29, 5.86, 40.44], [2.41, 10.15, 38.17], [4.07, 7.27, 37.78], [-4.3, 5.45, 35.35], [2.48, 8.8, 35.22], [3.99, 6.98, 32.63], [-4.14, 4.21, 32.0], [0.74, 1.13, 43.4], [0.73, 4.43, 43.01], [2.41, 2.57, 40.85], [2.4, 5.86, 40.44], [0.73, 3.98, 38.17], [-5.96, 7.27, 37.78], [2.44, 5.44, 35.56], [0.76, 2.61, 35.07], [-5.99, 6.9, 32.79], [2.64, 3.97, 32.44], [5.76, 7.31, 43.4], [-2.61, 4.43, 43.01], [-0.94, 2.57, 40.85], [-0.94, 5.86, 40.44], [-2.61, 3.98, 38.17], [-0.95, 1.1, 37.78], [-0.98, 5.42, 35.53], [-2.61, 2.6, 35.08], [-0.85, 0.73, 32.91], [-0.71, 4.4, 32.25]], "largest_force_eV_per_A": 0.063}, "notes_on_the_results": {"warnings": ["The joined cell has rearranged, moving an atom of Cu in CuAlSe₂ by 4.0 Å, and another search could end elsewhere.", "The crystals have begun to react or mix, and the values include that. These atoms have lost at least half of their shortest bonds to their own crystal, and are bonded to the other: 2 Cu of CuAlSe₂ (from Se to Lu)."]}, "run_times": ["structure search with the learned potential PET-MAD and D3 (170 atoms): 482 s on 16 vCPUs (AMD EPYC).", "r²SCAN+rVV10 potentials and edges of a bulk crystal in our DFT code (8 atoms): 7 s on 16 vCPUs (AMD EPYC).", "HSE06 band edges of a bulk crystal in our DFT code (8 atoms): 10 s on 16 vCPUs (AMD EPYC).", "r²SCAN+rVV10 relaxation of a slab in our DFT code, 3 runs (50 to 170 atoms): 742 to 6,094 s each on 16 vCPUs (Intel Xeon).", "r²SCAN+rVV10 single point of a slab in our DFT code, 2 runs (170 atoms): 2,604 to 3,222 s each on 60 vCPUs (Intel Xeon).", "r²SCAN+rVV10 relaxation of a slab in our DFT code, 2 runs (120 atoms): 151 to 218 s each on 16 vCPUs (AMD EPYC, Intel Xeon).", "r²SCAN+rVV10 single point of a slab in our DFT code, 2 runs (120 atoms): 339 to 583 s each on 16 vCPUs (Intel Xeon).", "r²SCAN+rVV10 single point of a slab in our DFT code (50 atoms): 335 s on 16 vCPUs (Intel Xeon)."]}